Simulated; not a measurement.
{"material": "P-3m1 Sb₂Te(0001) on P4₂/mnm FeGa₃(111)", "family": "metals on semiconductors and insulators", "design": {"substrate": "FeGa3", "film": "Sb2Te", "fit": 1}, "method": "One abrupt interface between two stoichiometric slabs in vacuum, at 0 K, with the film strained to the substrate. Indices are on the axes of each space group's standard setting. Each crystal was relaxed beforehand in r²SCAN+rVV10 in VASP. The learned potential PET-MAD ranked its faces and endings, and with D3 chose the arrangement, and but for magnetic metals and some other magnets set the film's thinning and inner displacements and each slab's far face, which DFT holds as they are. r²SCAN+rVV10 in our DFT code (PAW, 480 eV, dipole correction) relaxed up to 6 Å on each side of the interface, and the same atoms of each slab alone, for up to three pairs of endings. The values are those of the pair with the highest work of separation less the cost of its two cuts, which is the potential's less what the bare slabs gain in DFT. Band edges are those of the unstrained bulk crystals in HSE06, plus any spin–orbit shift from r²SCAN in VASP, lined up by the atoms' potentials in each slab's middle, and followed to the interface along any field there.", "check_against_measurements": {"summary": "The barriers were compared with published measurements on 249 pairs, whatever face was measured and with a pair's two barriers related by its measured gap, and were 0.45 eV off for electrons and 0.53 for holes (root mean square), with the largest misses on wide gaps. Their differences between two substrates under one metal beat predicting none, though for electrons only narrowly without the gaps of over 5 eV, but those between two metals on one substrate didn't: they were 0.44 eV off against 0.38, though 70% of those measured at 0.2 eV or more had the right sign. The works were compared with those of 62 pairs, mostly from liquid drops on ceramics or glass and then raised by 28% (the median by which the solid metals' calculated surface energies exceed their liquids' measured surface tensions), and were 0.76 J/m² too high on average, most of all on nitrides, SiC and diamond, and their differences were worse than predicting none (1.04 against 0.54 J/m²). The dipole is unchecked. Where two metals' barriers were calculated to differ by 0.65 eV or more, the measured difference was typically a third of that, so a ranking of metals is the calculation's, and may not hold in real contacts. The 25 electron barriers that were calculated at 0.6 eV or less, with 1.5 eV or more for holes, were 0.5 eV too low on average. About a fifth of the library was added after this comparison: most of its magnets, ordered alloys and semimetals, every crystal of over 24 atoms, and those with Pr, Nd or a noble gas. Eleven electron barriers with those metals, seven of them Cr's, were then 0.77 eV off, or 0.43 without Cr on BN, which was 2.2 eV too low. Three more were stopped unfinished.", "properties": {"electron barrier": {"bar": "missed, with an error in a change of substrate of 0.63 eV, against a bar of 0.40 and 1.31 for predicting no change", "least_change_taken_as_resolved": "0.65 eV"}, "hole barrier": {"bar": "missed, with an error in a change of substrate of 0.80 eV, against a bar of 0.40 and 1.71 for predicting no change", "least_change_taken_as_resolved": "0.8 eV"}}, "failed": {"a barrier's change between two metals on one substrate": "an error of 0.44 eV, against a bar of 0.40 and 0.38 for predicting no change", "work of separation": "an error in a change of 1.04 J/m², against a bar of 0.45 and 0.54 for predicting no change"}}, "known_limit": "Against measurements of liquid metals on crystals with a gap, this method's works of separation did worse than predicting no change. They are those of ideal, clean faces, and can be many times the measured ones, above all on diamond, SiC and nitrides.", "warnings": ["Nothing tests how far the two crystals would react in time, or whether this interface could be grown. Other faces, endings or oxygen contents can give very different values."], "caution": "Some of these results are doubtful; see the notes after them.", "substrate": {"formula": "FeGa3", "space_group": "P4_2/mnm", "lattice_lengths_A": [6.168, 6.168, 6.461], "face": "(111)", "cells_in_the_ending": 1, "outer_planes_before_relaxing": "Ga₂, FeGa₂ at 1.1 Å, Fe₂Ga₃ at 1.9 Å, Ga at 2.2 Å (the cut goes through a plane of Ga₃, and leaves it partly filled, with Ga₂)", "on_the_relaxed_bare_face": "each element's outermost atom lies at a depth of 0.0 Å for Ga and 1.1 Å for Fe", "hse06_gap_eV": 0.92, "r2scan_rvv10_gap_without_spin_orbit_coupling_eV": 0.58, "spin_orbit_coupling_included": true, "bare_ionisation_energy_eV": 4.65, "bare_electron_affinity_eV": 3.73}, "film": {"formula": "Sb2Te", "space_group": "P-3m1", "lattice_lengths_A": [4.316, 4.316, 17.768], "face": "(0001)", "cells_in_the_ending": 1, "outer_planes_before_relaxing": "Sb, Sb at 1.5 Å", "on_the_relaxed_bare_face": "each element's outermost atom lies at a depth of 0.0 Å for Sb and 7.7 Å for Te", "note": "The lattice lengths are the unstrained crystal's, and the bare levels the strained film's.", "bare_work_function_eV": 4.62}, "fit": "4 cells of Sb₂Te(0001) on 1 of FeGa₃(111), with [2-1-10] along [1-10], in 68.0 Å² and 148 atoms; the film is strained by +4.3% and +1.1% in the plane and −3.9% along its normal", "values": {"electron_barrier_eV": 0.29, "hole_barrier_eV": 0.63, "work_of_separation_J_per_m2": 1.38, "shortest_distance_across_A": 2.47, "interface_dipole_eV": 0.6}, "standard_errors": {}, "definitions": {"electron_barrier_eV": "The substrate's conduction edge less the Fermi level.", "hole_barrier_eV": "The Fermi level less the substrate's valence edge.", "work_of_separation_J_per_m2": "The energy to part the interface into two relaxed slabs, with the film still strained.", "shortest_distance_across_A": "The shortest distance between an atom of the substrate and one of the film.", "interface_dipole_eV": "How far joining raises the film's levels against the substrate's, from where a common vacuum level puts them."}, "search": ["the learned potential PET-MAD, with D3's dispersion, relaxed 64 placings of 4 pairs of endings, and has a work of separation of 1.34 J/m² for this one", "FeGa₃ ends, before relaxing and in one cell of its face, in Ga₂, FeGa₂ at 1.1 Å, Fe₂Ga₃ at 1.9 Å, Ga at 2.2 Å (the cut goes through a plane of Ga₃, and leaves it partly filled, with Ga₂)", "Sb₂Te ends, before relaxing and in one cell of its face, in Sb, Sb at 1.5 Å"], "other_endings": ["in the same DFT with FeGa₃ ending in Ga₂, FeGa₂ at 0.9 Å, Fe₂Ga₃ at 1.8 Å, Ga at 2.1 Å (the cut goes through a plane of Ga₄, and leaves it partly filled, with Ga₂), which ranks 0.28 J/m² behind: electron barrier 0.21 eV, hole barrier 0.72 eV, dipole +0.46 eV and work of separation 1.05 J/m², with a bare ionisation energy of 4.88 eV for FeGa₃ and Sb–Fe nearest across (its joined cell's furthest atom, of Sb, moved 1.65 Å; less sure, for states deep in a bare slab's gap and a rearranged joined cell)", "in the same DFT with FeGa₃ ending in Ga₂, FeGa₂ at 0.9 Å, Fe₂Ga₃ at 1.8 Å, Ga at 2.1 Å (the cut goes through a plane of Ga₄, and leaves it partly filled, with Ga₂) and Sb₂Te ending in Te, Sb at 1.7 Å, which ranks 0.32 J/m² behind: electron barrier 0.18 eV, hole barrier 0.74 eV, dipole +0.64 eV and work of separation 1.01 J/m², with a bare ionisation energy of 4.88 eV for FeGa₃, a bare work function of 4.78 eV for Sb₂Te and Te–Fe nearest across (its joined cell's furthest atom, of Te, moved 1.86 Å; less sure, for states deep in a bare slab's gap and a rearranged joined cell)"], "bonding": "shortest distance across 2.47 Å (Sb–Fe, the film's atom first); contacts within 1.17 times their covalent radii and 0.7 Å of both atoms' shortest: Sb–Fe 4.4 per nm² at 2.47–2.75 Å, Sb–Ga 11.8 per nm² at 2.66–3.02 Å", "structure": {"cell_A": [[8.722, 0.0, 0.0], [4.361, 7.795, 0.0], [0.0, 0.0, 56.0]], "symbols": "Ga Ga Ga Ga Fe Ga Fe Fe Ga Ga Ga Fe Ga Ga Ga Ga Ga Ga Ga Ga Fe Ga Fe Fe Ga Ga Ga Fe Ga Ga Ga Ga Ga Ga Ga Ga Fe Ga Fe Fe Ga Ga Ga Fe Ga Ga Ga Ga Ga Ga Ga Ga Fe Ga Fe Fe Ga Ga Ga Fe Ga Ga Ga Ga Ga Ga Ga Ga Fe Ga Fe Fe Ga Ga Ga Fe Ga Ga Ga Ga Ga Ga Ga Ga Fe Ga Fe Fe Ga Ga Ga Fe Ga Ga Ga Ga Ga Ga Ga Ga Fe Ga Fe Fe Ga Ga Ga Fe Ga Ga Ga Ga Te Sb Te Sb Te Sb Sb Sb Sb Te Sb Te Sb Te Sb Sb Sb Sb Te Sb Te Sb Te Sb Sb Sb Sb Te Sb Te Sb Te Sb Sb Sb Sb", "substrate_atoms": 112, "positions_from_the_learned_potential_A": [[8.53, 4.04, 7.49], [11.07, 5.72, 7.78], [5.71, 2.81, 8.6], [2.98, 2.74, 8.53], [4.35, 0.86, 8.71], [8.56, 6.33, 9.13], [10.09, 4.2, 9.34], [7.41, 4.17, 9.45], [6.66, 0.27, 8.95], [2.05, 0.23, 8.98], [8.73, 2.11, 9.57], [4.35, 7.6, 10.03], [11.73, 5.59, 10.35], [5.72, 5.62, 10.1], [4.37, 1.19, 10.97], [6.57, 2.95, 11.22], [2.19, 2.96, 11.16], [8.77, 4.74, 11.34], [1.37, 0.35, 11.93], [7.34, 0.35, 11.93], [4.36, 6.11, 12.27], [4.37, 3.78, 12.72], [5.72, 1.73, 12.98], [3.0, 1.73, 12.96], [6.54, 5.64, 12.92], [10.92, 5.65, 13.0], [8.72, 7.5, 13.23], [8.72, 5.17, 13.64], [7.37, 3.14, 13.91], [10.08, 3.14, 13.91], [4.36, 6.57, 14.6], [2.18, 0.51, 14.77], [6.54, 0.51, 14.77], [4.36, 2.24, 14.94], [10.08, 5.67, 15.63], [7.37, 5.67, 15.63], [8.72, 3.64, 15.9], [8.72, 1.31, 16.31], [5.73, 7.08, 16.58], [11.72, 7.08, 16.58], [2.18, 3.18, 16.58], [6.54, 3.18, 16.58], [4.36, 5.06, 16.84], [4.36, 2.73, 17.25], [3.01, 0.7, 17.53], [5.72, 0.7, 17.53], [8.72, 4.13, 18.21], [10.9, 5.86, 18.39], [6.54, 5.86, 18.39], [4.36, 7.59, 18.56], [5.72, 3.23, 19.24], [3.01, 3.23, 19.24], [4.36, 1.2, 19.52], [8.72, 6.67, 19.93], [10.09, 4.64, 20.19], [7.36, 4.64, 20.19], [6.54, 0.74, 20.19], [2.18, 0.74, 20.19], [8.72, 2.62, 20.46], [8.72, 0.29, 20.87], [11.73, 6.05, 21.14], [5.72, 6.05, 21.14], [4.36, 1.69, 21.83], [6.54, 3.42, 22.0], [2.18, 3.42, 22.0], [8.72, 5.15, 22.17], [1.35, 0.79, 22.86], [7.37, 0.79, 22.86], [4.36, 6.56, 23.13], [4.36, 4.23, 23.54], [5.73, 2.2, 23.81], [2.99, 2.2, 23.81], [6.54, 6.1, 23.81], [10.9, 6.1, 23.81], [4.36, 0.18, 24.07], [8.72, 5.64, 24.48], [7.37, 3.61, 24.76], [10.08, 3.61, 24.76], [4.36, 7.05, 25.44], [2.18, 0.98, 25.61], [6.54, 0.98, 25.61], [4.36, 2.71, 25.79], [10.08, 6.15, 26.47], [7.37, 6.15, 26.47], [8.72, 4.12, 26.75], [8.72, 1.79, 27.15], [5.73, 7.55, 27.42], [11.71, 7.55, 27.42], [2.19, 3.65, 27.4], [6.53, 3.66, 27.4], [4.36, 5.52, 27.66], [4.36, 3.21, 28.09], [3.0, 1.15, 28.4], [5.72, 1.16, 28.39], [8.71, 4.53, 29.11], [10.83, 6.3, 29.16], [6.59, 6.32, 29.19], [8.73, 0.3, 29.36], [5.72, 3.75, 30.07], [2.99, 3.72, 30.05], [4.36, 1.7, 30.34], [8.71, 7.17, 30.78], [10.11, 5.1, 31.08], [7.34, 5.13, 31.09], [6.52, 1.32, 31.14], [2.17, 1.35, 31.2], [8.66, 3.06, 31.43], [8.69, 0.68, 31.67], [11.74, 6.58, 31.68], [5.75, 6.64, 31.78], [4.38, 2.61, 32.47], [8.78, 5.64, 32.98], [6.13, 7.25, 48.51], [3.95, 5.94, 46.89], [8.3, 0.7, 44.98], [6.12, 7.15, 43.12], [3.94, 5.84, 41.49], [8.3, 0.67, 39.08], [6.11, 7.19, 37.56], [3.99, 5.81, 35.32], [8.38, 0.68, 34.1], [10.49, 7.25, 48.51], [8.31, 5.94, 46.89], [3.94, 0.7, 44.98], [10.48, 7.15, 43.12], [8.3, 5.84, 41.49], [3.94, 0.67, 39.08], [10.53, 7.17, 37.52], [8.3, 5.73, 35.6], [3.87, 0.55, 34.29], [3.94, 3.36, 48.51], [1.77, 2.04, 46.89], [10.48, 4.6, 44.98], [3.94, 3.25, 43.12], [1.76, 1.95, 41.49], [10.48, 4.57, 39.08], [3.94, 3.26, 37.63], [1.74, 1.98, 35.63], [2.39, 4.15, 33.46], [8.31, 3.36, 48.51], [6.13, 2.04, 46.89], [6.12, 4.6, 44.98], [8.3, 3.25, 43.12], [6.12, 1.95, 41.49], [6.12, 4.57, 39.08], [8.3, 3.25, 37.64], [6.12, 1.81, 35.57], [6.23, 4.43, 33.63]], "relaxed_positions_A": [[8.53, 4.04, 7.49], [11.07, 5.72, 7.78], [5.71, 2.81, 8.6], [2.98, 2.74, 8.53], [4.35, 0.86, 8.71], [8.56, 6.33, 9.13], [10.09, 4.2, 9.34], [7.41, 4.17, 9.45], [6.66, 0.27, 8.95], [2.05, 0.23, 8.98], [8.73, 2.11, 9.57], [4.35, 7.6, 10.03], [11.73, 5.59, 10.35], [5.72, 5.62, 10.1], [4.37, 1.19, 10.97], [6.57, 2.95, 11.22], [2.19, 2.96, 11.16], [8.77, 4.74, 11.34], [1.37, 0.35, 11.93], [7.34, 0.35, 11.93], [4.36, 6.11, 12.27], [4.37, 3.78, 12.72], [5.72, 1.73, 12.98], [3.0, 1.73, 12.96], [6.54, 5.64, 12.92], [10.92, 5.65, 13.0], [8.72, 7.5, 13.23], [8.72, 5.17, 13.64], [7.37, 3.14, 13.91], [10.08, 3.14, 13.91], [4.36, 6.57, 14.6], [2.18, 0.51, 14.77], [6.54, 0.51, 14.77], [4.36, 2.24, 14.94], [10.08, 5.67, 15.63], [7.37, 5.67, 15.63], [8.72, 3.64, 15.9], [8.72, 1.31, 16.31], [5.73, 7.08, 16.58], [11.72, 7.08, 16.58], [2.18, 3.18, 16.58], [6.54, 3.18, 16.58], [4.36, 5.06, 16.84], [4.36, 2.73, 17.25], [3.01, 0.7, 17.53], [5.72, 0.7, 17.53], [8.72, 4.13, 18.21], [10.9, 5.86, 18.39], [6.54, 5.86, 18.39], [4.36, 7.59, 18.56], [5.72, 3.23, 19.24], [3.01, 3.23, 19.24], [4.36, 1.2, 19.52], [8.72, 6.67, 19.93], [10.09, 4.64, 20.19], [7.36, 4.64, 20.19], [6.54, 0.74, 20.19], [2.18, 0.74, 20.19], [8.72, 2.62, 20.46], [8.72, 0.29, 20.87], [11.73, 6.05, 21.14], [5.72, 6.05, 21.14], [4.36, 1.69, 21.83], [6.54, 3.42, 22.0], [2.18, 3.42, 22.0], [8.72, 5.15, 22.17], [1.35, 0.79, 22.86], [7.37, 0.79, 22.86], [4.36, 6.56, 23.13], [4.36, 4.23, 23.54], [5.73, 2.2, 23.81], [2.99, 2.2, 23.81], [6.54, 6.1, 23.81], [10.9, 6.1, 23.81], [4.36, 0.18, 24.07], [8.72, 5.64, 24.48], [7.37, 3.61, 24.76], [10.08, 3.61, 24.76], [4.36, 7.05, 25.44], [2.18, 0.98, 25.61], [6.54, 0.98, 25.61], [4.36, 2.71, 25.79], [10.08, 6.15, 26.47], [7.37, 6.15, 26.47], [8.72, 4.12, 26.75], [8.72, 1.78, 27.16], [5.73, 7.55, 27.43], [11.72, 7.55, 27.43], [2.19, 3.64, 27.38], [6.53, 3.65, 27.39], [4.37, 5.53, 27.69], [4.37, 3.2, 28.08], [3.0, 1.16, 28.4], [5.73, 1.16, 28.4], [8.72, 4.53, 29.1], [10.84, 6.3, 29.17], [6.6, 6.32, 29.2], [8.73, 0.25, 29.4], [5.75, 3.7, 30.05], [2.99, 3.69, 30.03], [4.37, 1.67, 30.32], [8.72, 7.16, 30.81], [10.11, 5.09, 31.07], [7.36, 5.1, 31.08], [6.54, 1.34, 31.16], [2.19, 1.34, 31.21], [8.68, 3.04, 31.42], [8.71, 0.67, 31.76], [11.69, 6.6, 31.77], [5.75, 6.62, 31.83], [4.44, 2.47, 32.49], [8.7, 5.56, 32.99], [6.57, 7.83, 49.02], [4.4, 6.52, 47.39], [8.75, 1.28, 45.48], [6.57, 7.72, 43.62], [4.39, 6.42, 41.99], [8.75, 1.25, 39.58], [6.53, 7.77, 38.06], [3.31, 5.89, 35.37], [8.5, 0.71, 34.22], [10.93, 7.83, 49.02], [8.76, 6.52, 47.39], [4.39, 1.28, 45.48], [10.93, 7.72, 43.62], [8.75, 6.42, 41.99], [4.39, 1.25, 39.58], [10.95, 7.8, 38.07], [9.12, 6.14, 35.55], [4.36, 1.05, 34.75], [4.39, 3.93, 49.02], [2.22, 2.62, 47.39], [10.93, 5.18, 45.48], [4.39, 3.83, 43.62], [2.21, 2.52, 41.99], [10.93, 5.14, 39.58], [4.38, 3.81, 38.09], [1.9, 2.04, 35.84], [2.39, 4.04, 33.27], [8.75, 3.93, 49.02], [6.58, 2.62, 47.39], [6.57, 5.18, 45.48], [8.75, 3.83, 43.62], [6.57, 2.52, 41.99], [6.57, 5.14, 39.58], [8.75, 3.84, 38.11], [6.68, 2.39, 35.79], [6.14, 4.34, 33.42]], "largest_force_eV_per_A": 0.034}, "notes_on_the_results": {"warnings": ["The slab of FeGa₃ carries a field, by which its levels are put 0.21 eV lower at the interface than in its middle. The values are less sure for that.", "Alone, the slab of FeGa₃ has states deep in its gap, as a face that isn't fully reconstructed does. Its bare levels, the dipole and the work may therefore be far from a real surface's, and so may the line-up where the crystals hardly bond.", "Sb₂Te has few states at its Fermi level, which its faces, strain or doping can therefore move, and it's calculated without spin–orbit coupling.", "The joined cell has rearranged, moving an atom of Ga in FeGa₃ by 2.7 Å and an atom of Sb in Sb₂Te by 1.5 Å, and another search could end elsewhere."]}, "run_times": ["structure search with the learned potential PET-MAD and D3 (148 atoms): 605 s on 16 vCPUs (AMD EPYC).", "r²SCAN+rVV10 potentials and edges of a bulk crystal in our DFT code (16 atoms): 7 s on 16 vCPUs (AMD EPYC).", "HSE06 band edges of a bulk crystal in our DFT code (16 atoms): 9 s on 60 vCPUs (AMD EPYC).", "r²SCAN+rVV10 relaxation of a slab in our DFT code, 7 runs (36 to 148 atoms): 42 to 1,510 s each on 16 vCPUs (AMD EPYC).", "r²SCAN+rVV10 single point of a slab in our DFT code, 5 runs (112 to 148 atoms): 199 to 863 s each on 60 vCPUs (AMD EPYC, Intel Xeon).", "r²SCAN+rVV10 single point of a slab in our DFT code, 2 runs (36 atoms): 53 to 65 s each on 16 vCPUs (AMD EPYC)."]}